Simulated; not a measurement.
{"formula": "Sr6TiO8", "space_group": "Fm-3m", "property": "elastic stiffness", "method": {"name": "r²SCAN, from the stresses under strains of about 1% with the atoms relaxed, at 0 K", "program": "dft", "known_error": "In our tests of r²SCAN on semiconductors and insulators without moments, the bulk modulus was typically 6% from the measured one (167 crystals), and the shear modulus 4%, mostly too high (57)."}, "notes": ["The constants are the independent ones, in Voigt's notation.", "The first three moduli are a polycrystal's, as Hill's means of Reuss's and Voigt's bounds, and they give the sound speeds and the Debye temperature. The hydrostatic bulk modulus is a single crystal's, in the limit of zero pressure. The minimum conductivity is Cahill's estimate of what vibrations alone would carry in the same solid fully disordered, at high temperature, and isn't the crystal's.", "An elastically stable crystal can still have unstable vibrations.", "The remaining notes are on the crystal's structure and ground state.", "In a wide-gap oxide of Ti, V, Nb, Ta, Mo or W, the gap in r²SCAN is typically 0 to 15% below the measured edge of absorption, by our tests."], "structure": {"cell": {"a": 10.024}, "sites": [["Sr", "24d", 0, 0.25, 0.25], ["Ti", "4a", 0, 0, 0], ["O", "8c", 0.25, 0.25, 0.25], ["O", "24e", 0.203, 0, 0]], "relaxed_in": "r²SCAN", "starting_structure": "a guess, made by putting other elements into a structure that a learned potential had relaxed, and scaling its cell"}, "values": {"bulk_modulus_GPa": 97.7, "shear_modulus_GPa": 61.1, "young_modulus_GPa": 152, "poisson_ratio": 0.24, "elastically_stable": true, "elastic_constants_GPa": {"C11": 187, "C12": 52.8, "C44": 57.4}, "density_g_per_cm3": 4.63, "hydrostatic_bulk_modulus_GPa": 97.7, "bulk_modulus_bounds_GPa": [97.7, 97.7], "shear_modulus_bounds_GPa": [60.9, 61.4], "universal_anisotropy_index": 0.04, "bulk_over_shear_modulus": 1.6, "young_moduli_along_x_y_z_GPa": [164, 164, 164], "linear_compressibilities_along_x_y_z_per_TPa": [3.41, 3.41, 3.41], "longitudinal_sound_speed_km_per_s": 6.22, "transverse_sound_speed_km_per_s": 3.64, "mean_sound_speed_km_per_s": 4.03, "debye_temperature_K": 469, "minimum_lattice_thermal_conductivity_W_per_m_K": 1.1}, "ground_state": {"method": "r²SCAN", "program": "dft", "energy_above_hull_meV_per_atom": 74, "magnetic_order": "none"}, "run_times": {"this_property": ["r²SCAN relaxation in a fixed cell for the elastic constants, 2 runs (15 atoms, 4×4×4 k-mesh): 8 s (4 steps) and 8 s (3 steps) on 16 vCPUs (AMD EPYC)."]}}